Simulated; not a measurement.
{"material": "Pbca PdS₂(001) on P2₁/c Ca₃WO₆(001)", "family": "junctions of semiconductors and insulators", "design": {"substrate": "Ca3WO6", "film": "PdS2", "fit": 1}, "method": "One abrupt interface between two stoichiometric slabs in vacuum, at 0 K, with the film strained to the substrate. Indices are on the axes of each space group's standard setting. Each crystal was relaxed beforehand in r²SCAN+rVV10 in VASP. The learned potential PET-MAD ranked its faces and endings, and with D3 chose the arrangement, and but for magnetic metals and some other magnets set the film's thinning and inner displacements and each slab's far face, which DFT holds as they are. r²SCAN+rVV10 in our DFT code (PAW, 480 eV, dipole correction) relaxed up to 6 Å on each side of the interface, and the same atoms of each slab alone, for up to three pairs of endings. The values are those of the pair with the highest work of separation less the cost of its two cuts, which is the potential's less what the bare slabs gain in DFT. Band edges are those of the unstrained bulk crystals in HSE06, plus any spin–orbit shift from r²SCAN in VASP, lined up by the atoms' potentials in each slab's middle, and followed to the interface along any field there.", "check_against_measurements": {"summary": "The valence offsets were compared with published measurements on 103 pairs, whatever face was measured, and the conduction offsets on 40, many of them derived from measured gaps. They were 0.91 and 0.93 eV off (root mean square). Half of the valence offsets were within 0.38 eV, but 19 missed by over 1 eV, and the worst by 3.9 eV. Sorted afterwards, those with a face that is said to be made neutral by a partly filled plane, or with a warning of a field, did no better than predicting no change, and those with a gap of over 6 eV were about 1.2 eV off. The work and the dipole are unchecked. About a fifth of the library was added after this comparison: most of its magnets, ordered alloys and semimetals, every crystal of over 24 atoms, and those with Pr, Nd or a noble gas.", "properties": {"valence offset": {"bar": "missed, with a mean error in a change of 0.92 eV, against a bar of 0.35 and 1.76 for predicting no change", "least_change_taken_as_resolved": "0.95 eV"}, "conduction offset": {"bar": "missed, with a mean error in a change of 0.70 eV, against a bar of 0.35 and 1.42 for predicting no change", "least_change_taken_as_resolved": "0.95 eV"}}}, "warnings": ["Nothing tests how far the two crystals would react in time, or whether this interface could be grown. Other faces, endings or oxygen contents can give very different values."], "caution": "Some of these results are doubtful; see the notes after them.", "substrate": {"formula": "Ca3WO6", "space_group": "P2_1/c", "lattice_lengths_A": [5.518, 5.811, 9.664], "face": "(001)", "cells_in_the_ending": 1, "outer_planes_before_relaxing": "Ca₂O, O at 0.4 Å, O₂ at 1.7 Å, CaW at 2.2 Å", "on_the_relaxed_bare_face": "each element's outermost atom lies at a depth of 0.0 Å for O, 0.3 Å for Ca and 2.1 Å for W", "hse06_gap_eV": 4.62, "r2scan_rvv10_gap_without_spin_orbit_coupling_eV": 3.63, "spin_orbit_coupling_included": true, "bare_ionisation_energy_eV": 6.13, "bare_electron_affinity_eV": 1.51}, "film": {"formula": "PdS2", "space_group": "Pbca", "lattice_lengths_A": [5.48, 5.559, 7.543], "face": "(001)", "cells_in_the_ending": 1, "outer_planes_before_relaxing": "S₂, Pd₂ at 0.6 Å, S₂ at 1.2 Å", "on_the_relaxed_bare_face": "each element's outermost atom lies at a depth of 0.0 Å for S and 0.6 Å for Pd", "note": "The lattice lengths are the unstrained crystal's, and the bare levels the strained film's.", "hse06_gap_eV": 0.91, "r2scan_rvv10_gap_without_spin_orbit_coupling_eV": 0.12, "spin_orbit_coupling_included": true, "bare_ionisation_energy_eV": 5.39, "bare_electron_affinity_eV": 4.49}, "fit": "1 cell of PdS₂(001) on 1 of Ca₃WO₆(001), with [100] along [100], in 32.1 Å² and 86 atoms; the film is strained by +4.5% and +0.7% in the plane and −5.3% along its normal", "values": {"valence_offset_eV": 1.7, "conduction_offset_eV": -2.01, "work_of_separation_J_per_m2": 0.67, "shortest_distance_across_A": 2.5, "interface_dipole_eV": 0.97, "alignment": "straddling (type I), with the lower conduction edge in PdS₂ and the higher valence edge in PdS₂"}, "standard_errors": {}, "definitions": {"valence_offset_eV": "The film's valence edge less the substrate's.", "conduction_offset_eV": "The film's conduction edge less the substrate's.", "work_of_separation_J_per_m2": "The energy to part the interface into two relaxed slabs, with the film still strained.", "shortest_distance_across_A": "The shortest distance between an atom of the substrate and one of the film.", "interface_dipole_eV": "How far joining raises the film's levels against the substrate's, from where a common vacuum level puts them."}, "search": ["the learned potential PET-MAD, with D3's dispersion, relaxed 32 placings of 2 pairs of endings, and has a work of separation of 0.78 J/m² for this one", "Ca₃WO₆ ends, before relaxing and in one cell of its face, in Ca₂O, O at 0.4 Å, O₂ at 1.7 Å, CaW at 2.2 Å", "PdS₂ ends, before relaxing and in one cell of its face, in S₂, Pd₂ at 0.6 Å, S₂ at 1.2 Å"], "other_endings": ["in the same DFT with Ca₃WO₆ ending in O₂, CaW at 0.6 Å, O₂ at 1.1 Å, Ca₂O at 2.5 Å, which ranks 0.12 J/m² behind: valence offset +1.49 eV, conduction offset −2.23 eV, dipole −0.06 eV and work of separation 0.55 J/m², with a bare ionisation energy of 6.94 eV for Ca₃WO₆ and S–Ca nearest across (its joined cell's furthest atom, of W, moved 0.28 Å; less sure, for next to no gap in the joined cell and states deep in a bare slab's gap)"], "bonding": "shortest distance across 2.50 Å (Pd–O, the film's atom first); contacts within 1.17 times their covalent radii and 0.7 Å of both atoms' shortest: S–Ca 6.2 per nm² at 2.92–2.94 Å", "structure": {"cell_A": [[5.518, 0.0, 0.0], [0.0, 5.811, 0.0], [0.0, 0.0, 53.76]], "symbols": "O O Ca W O O O Ca Ca O O O Ca W O O O Ca Ca O O O Ca W O O O Ca Ca O O O Ca W O O O Ca Ca O O O Ca W O O O Ca Ca O S S Pd Pd S S S S Pd Pd S S S S Pd Pd S S S S Pd Pd S S S S Pd Pd S S S S Pd Pd S S", "substrate_atoms": 50, "positions_from_the_learned_potential_A": [[0.95, 4.42, 6.92], [1.64, 1.13, 7.45], [2.79, 3.07, 7.49], [0.29, 5.8, 7.89], [4.19, 4.71, 8.19], [4.6, 1.49, 8.08], [0.9, 5.41, 9.56], [3.06, 0.41, 9.55], [5.45, 3.16, 9.61], [2.24, 2.67, 9.79], [3.8, 4.5, 11.09], [4.4, 1.84, 11.17], [0.09, 5.79, 11.68], [2.84, 2.92, 11.6], [1.28, 3.92, 12.02], [1.94, 1.3, 12.19], [3.49, 3.22, 13.41], [0.18, 2.56, 13.56], [2.75, 5.46, 13.66], [4.96, 0.31, 13.81], [0.99, 4.21, 15.04], [1.65, 1.02, 15.2], [2.83, 2.91, 15.6], [0.07, 0.0, 15.6], [4.02, 4.8, 16.01], [4.67, 1.6, 16.17], [0.7, 5.5, 17.4], [2.91, 0.35, 17.55], [5.49, 3.25, 17.64], [2.18, 2.59, 17.79], [3.73, 4.51, 19.02], [4.38, 1.89, 19.18], [0.05, 0.0, 19.59], [2.81, 2.91, 19.59], [1.24, 3.92, 19.99], [1.89, 1.3, 20.15], [3.43, 3.22, 21.37], [0.13, 2.55, 21.55], [2.7, 5.48, 21.64], [4.92, 0.3, 21.74], [0.87, 4.17, 23.07], [1.58, 1.01, 23.18], [2.8, 2.94, 23.59], [5.48, 0.02, 23.58], [3.85, 4.9, 23.9], [4.63, 1.66, 24.07], [0.52, 5.51, 25.35], [2.66, 0.46, 25.36], [0.17, 3.23, 25.4], [2.2, 2.58, 25.72], [1.99, 1.98, 46.84], [0.41, 4.89, 46.84], [5.35, 2.65, 46.23], [2.57, 5.55, 46.23], [3.17, 3.3, 45.72], [4.75, 0.4, 45.72], [0.41, 3.32, 43.25], [2.0, 0.41, 43.25], [2.58, 2.66, 42.68], [5.34, 5.57, 42.68], [4.76, 2.01, 42.12], [3.16, 4.91, 42.12], [2.0, 2.01, 39.68], [0.4, 4.92, 39.69], [5.34, 2.67, 39.12], [2.58, 5.57, 39.12], [3.16, 3.33, 38.56], [4.75, 0.42, 38.56], [0.41, 3.32, 36.11], [2.0, 0.41, 36.11], [2.58, 2.66, 35.54], [5.34, 5.57, 35.54], [4.76, 2.01, 34.98], [3.16, 4.91, 34.98], [2.0, 2.01, 32.55], [0.4, 4.92, 32.55], [5.33, 2.67, 31.99], [2.58, 5.57, 31.99], [3.16, 3.33, 31.42], [4.75, 0.42, 31.42], [0.45, 3.32, 28.97], [2.02, 0.44, 28.97], [2.57, 2.65, 28.29], [5.37, 5.56, 28.45], [4.76, 1.98, 27.88], [3.21, 4.91, 27.88]], "relaxed_positions_A": [[0.95, 4.42, 6.92], [1.64, 1.13, 7.45], [2.79, 3.07, 7.49], [0.29, 5.8, 7.89], [4.19, 4.71, 8.19], [4.6, 1.49, 8.08], [0.9, 5.41, 9.56], [3.06, 0.41, 9.55], [5.45, 3.16, 9.61], [2.24, 2.67, 9.79], [3.8, 4.5, 11.09], [4.4, 1.84, 11.17], [0.09, 5.79, 11.68], [2.84, 2.92, 11.6], [1.28, 3.92, 12.02], [1.94, 1.3, 12.19], [3.49, 3.22, 13.41], [0.18, 2.56, 13.56], [2.75, 5.46, 13.66], [4.96, 0.31, 13.81], [0.99, 4.21, 15.04], [1.65, 1.02, 15.2], [2.83, 2.91, 15.6], [0.07, 0.0, 15.6], [4.02, 4.8, 16.01], [4.67, 1.6, 16.17], [0.7, 5.5, 17.4], [2.91, 0.35, 17.55], [5.49, 3.25, 17.64], [2.18, 2.59, 17.79], [3.73, 4.51, 19.02], [4.38, 1.89, 19.18], [0.05, 0.0, 19.59], [2.81, 2.91, 19.59], [1.24, 3.92, 19.99], [1.89, 1.3, 20.15], [3.44, 3.22, 21.38], [0.12, 2.55, 21.52], [2.7, 5.47, 21.63], [4.92, 0.3, 21.76], [0.88, 4.16, 23.06], [1.59, 1.0, 23.19], [2.81, 2.93, 23.58], [5.49, 0.01, 23.58], [3.88, 4.87, 23.93], [4.63, 1.64, 24.1], [0.55, 5.49, 25.35], [2.68, 0.46, 25.33], [0.16, 3.23, 25.39], [2.21, 2.58, 25.74], [2.0, 2.0, 46.82], [0.42, 4.91, 46.83], [5.36, 2.67, 46.22], [2.58, 5.57, 46.22], [3.18, 3.32, 45.7], [4.76, 0.42, 45.7], [0.42, 3.34, 43.23], [2.0, 0.43, 43.24], [2.59, 2.68, 42.67], [5.35, 5.59, 42.67], [4.77, 2.03, 42.11], [3.17, 4.93, 42.11], [2.0, 2.03, 39.67], [0.41, 4.94, 39.67], [5.34, 2.69, 39.11], [2.59, 5.59, 39.11], [3.17, 3.35, 38.54], [4.76, 0.44, 38.54], [0.41, 3.34, 36.1], [2.01, 0.43, 36.1], [2.59, 2.68, 35.53], [5.35, 5.59, 35.53], [4.77, 2.03, 34.97], [3.17, 4.93, 34.97], [2.0, 2.03, 32.53], [0.41, 4.94, 32.53], [5.34, 2.69, 31.97], [2.58, 5.59, 31.96], [3.17, 3.34, 31.39], [4.76, 0.44, 31.4], [0.41, 3.28, 28.96], [2.0, 0.41, 28.96], [2.52, 2.61, 28.21], [5.35, 5.51, 28.43], [4.73, 1.94, 27.86], [3.18, 4.88, 27.86]], "largest_force_eV_per_A": 0.015}, "notes_on_the_results": {"warnings": ["Alone, the slab of PdS₂ has states deep in its gap, as a face that isn't fully reconstructed does. Its bare levels, the dipole and the work may therefore be far from a real surface's, and so may the line-up where the crystals hardly bond.", "The joined cell has next to no gap in r²SCAN, so the offsets depend on how the states there are filled."]}, "run_times": ["structure search with the learned potential PET-MAD and D3 (86 atoms): 169 s on 16 vCPUs (Intel Xeon).", "r²SCAN+rVV10 potentials and edges of a bulk crystal in our DFT code, 2 runs (12 to 20 atoms): 5 to 10 s each on 16 vCPUs (AMD EPYC, Intel Xeon).", "HSE06 band edges of a bulk crystal in our DFT code (20 atoms): 14 s on 60 vCPUs (Intel Xeon).", "HSE06 band edges of a bulk crystal in our DFT code (12 atoms): 8 s on 16 vCPUs (AMD EPYC).", "r²SCAN+rVV10 relaxation of a slab in our DFT code, 5 runs (36 to 86 atoms): 64 to 497 s each on 16 vCPUs (AMD EPYC, Intel Xeon).", "r²SCAN+rVV10 single point of a slab in our DFT code, 5 runs (36 to 86 atoms): 23 to 95 s each on 16 vCPUs (AMD EPYC, Intel Xeon)."]}